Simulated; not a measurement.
{"property": "segregation of a dopant, solute or vacancy to a planar fault", "host": "ZnO", "host_structure": "wurtzite", "fault": "I1 stacking fault on (0 0 0 1)", "guest": "S on a site of O, neutral", "series": ["Guests on sites of O at the I1 stacking fault on (0 0 0 1) in wurtzite ZnO"], "definition": "A segregation energy is that of the cell with the guest at a site, less that with it at the reference, 11.4 Å from the fault's middle. A negative one means that the fault binds the guest. The record is for this charge alone, which needn't be the stable one.", "method": "r²SCAN, with plane waves and PAW, in a fixed periodic cell of 216 sites, in which the faults lie 23 Å apart and the guest 11.2 Å from its images. The learned potential PET-MAD, which knows no charge, relaxed 24 starts, with the guest or its neighbours pushed off each site. r²SCAN relaxed every atom, from each ideal site, shaken and without symmetry. The plane waves faded out smoothly about a cutoff of 540 eV, with Gaussian smearing of 0.01 eV, and energies are taken to zero width. The k-mesh was 2×2×1, shifted off Γ. The DFT code's search for lower electronic states ran on each final structure, and included magnetic ones. HSE06 and PBEsol repeated the main sites as single points on r²SCAN's structures, at 510 and 510 eV. The structures were scaled by 0.999 for PBEsol, which brings the pure host to that functional's own volume. There is no spin–orbit coupling, and no vibration or temperature. Neighbours are listed out to 2.40 Å, or to 1.22 times the nearest one's distance if that is more.", "known_errors": "No segregation energy has been checked against a measurement. Wider or longer cells moved ten guests' energies by 0.003 eV (3%) on average, and at most by 0.019. A search with about three times the starts, and harder shakes, changed one of 32 cases drawn at random by over 0.01 eV: an interstitial H, by 0.08. None of those guests had a lone pair.", "segregation_energy_on_the_site_nearest_the_fault's_middle_eV": {"r2SCAN": -0.048, "HSE06": -0.061, "PBEsol": -0.038}, "agreement": "The methods agree on the sign. They span 0.023, or 47% of their mean size.", "lowest_site_near_the_fault": {"height_ang": -1.62, "segregation_energy_eV": {"r2SCAN": -0.049, "HSE06": -0.052, "PBEsol": -0.04}}, "sites": [{"height_ang": 0.99, "segregation_energy_eV": {"r2SCAN": -0.048, "HSE06": -0.061, "PBEsol": -0.038}, "r2SCAN": {"without_the_guest": {"stacking": "cubic", "neighbours_ang": "3 Zn at 1.971, 1 Zn at 1.983", "bader_charge_e": -1.29}, "neighbours_ang": "3 Zn at 2.240, 1 Zn at 2.257", "move_off_the_site_ang": 0.03, "bader_charge_e": -1.0, "gap_on_a_mesh_that_misses_the_band_edges_eV": 1.88}}, {"height_ang": -1.62, "segregation_energy_eV": {"r2SCAN": -0.049, "HSE06": -0.052, "PBEsol": -0.04}, "r2SCAN": {"without_the_guest": {"stacking": "hexagonal", "neighbours_ang": "3 Zn at 1.971, 1 Zn at 1.978", "bader_charge_e": -1.29}, "neighbours_ang": "3 Zn at 2.239, 1 Zn at 2.256", "move_off_the_site_ang": 0.0, "bader_charge_e": -0.99, "gap_on_a_mesh_that_misses_the_band_edges_eV": 1.86}}, {"height_ang": 3.6, "segregation_energy_eV": {"r2SCAN": 0.005}, "r2SCAN": {"without_the_guest": {"stacking": "hexagonal", "neighbours_ang": "3 Zn at 1.971, 1 Zn at 1.978", "bader_charge_e": -1.29}, "neighbours_ang": "3 Zn at 2.239, 1 Zn at 2.252", "move_off_the_site_ang": 0.01, "bader_charge_e": -1.0, "gap_on_a_mesh_that_misses_the_band_edges_eV": 1.89}}, {"height_ang": -4.23, "segregation_energy_eV": {"r2SCAN": 0.002}, "r2SCAN": {"without_the_guest": {"stacking": "hexagonal", "neighbours_ang": "3 Zn at 1.971, 1 Zn at 1.978", "bader_charge_e": -1.29}, "neighbours_ang": "3 Zn at 2.239, 1 Zn at 2.254", "move_off_the_site_ang": 0.02, "bader_charge_e": -1.0, "gap_on_a_mesh_that_misses_the_band_edges_eV": 1.84}}, {"height_ang": -9.44, "segregation_energy_eV": {"r2SCAN": 0.0}, "r2SCAN": {"without_the_guest": {"stacking": "hexagonal", "neighbours_ang": "3 Zn at 1.971, 1 Zn at 1.978", "bader_charge_e": -1.29}, "neighbours_ang": "3 Zn at 2.239, 1 Zn at 2.255", "move_off_the_site_ang": 0.02, "bader_charge_e": -1.0, "gap_on_a_mesh_that_misses_the_band_edges_eV": 1.86}}, {"height_ang": 11.42, "role": "the reference", "stands_at_eV": 0.0, "r2SCAN": {"without_the_guest": {"stacking": "hexagonal", "neighbours_ang": "3 Zn at 1.971, 1 Zn at 1.978", "bader_charge_e": -1.29}, "neighbours_ang": "3 Zn at 2.239, 1 Zn at 2.255", "move_off_the_site_ang": 0.02, "bader_charge_e": -1.0, "gap_on_a_mesh_that_misses_the_band_edges_eV": 1.87}}], "change_in_the_fault's_energy_for_each_percent_of_those_sites_mJ_per_m2": {"about": "It's an estimate for dilute guests spread at random, with no segregation. One part sums the energies on the 4 atomic planes of O nearest the fault, and is uncertain by about 0.4, from the reference alone. The other is from the clean fault's energies in the DFT code under biaxial strains of ±2%, as each per cent changes the lattice by +0.168%, taken as alike along all axes.", "r2SCAN": -0.5, "its_parts": {"from_the_sites": -1.6, "from_the_lattice": 1.1}}, "relaxation_volume_at_the_reference_from_the_cell's_pressure_r2SCAN_ang3": 11.9, "clean_fault_r2SCAN": {"energy_mJ_per_m2": 34.0, "expansion_along_the_normal_ang": 0.012, "volume_for_each_site_ang3": 11.82}, "perfect_crystal_r2SCAN": {"space_group": "P6_3mc (186)", "unstrained_cell_to_which_the_indices_refer": {"a_ang": 3.236, "b_ang": 3.236, "c_ang": 5.212, "alpha": 90.0, "beta": 90.0, "gamma": 120.0}, "bulk_modulus_at_fixed_shape_and_sites_GPa": 150, "unstrained_gap_eV": 1.26}, "structures_r2SCAN": {"about": "The atoms are those nearest the guest, in Å from it, with z along the fault's normal.", "cell_ang": [[9.707, -5.604, 0.0], [0.0, 11.208, 0.0], [-1.618, 0.934, 23.465]], "at_a_height_of_0.99_ang": ["S 0.000 0.000 0.000", "Zn 0.000 -2.112 0.744", "Zn 1.829 1.056 0.745", "Zn -1.830 1.056 0.744", "Zn 0.000 0.000 -2.257", "Zn 0.000 0.000 3.216", "O 1.664 -0.961 -2.670", "O -1.663 -0.961 -2.670", "O 0.000 1.921 -2.670", "O 0.000 -1.917 2.705", "O 1.660 0.958 2.705", "O -1.660 0.958 2.705", "O 1.663 2.871 0.029", "O 3.318 0.005 0.030", "O -1.655 -2.876 0.029", "O 1.654 -2.876 0.030", "O -3.318 0.005 0.029", "O -1.664 2.871 0.029"], "at_the_reference": ["S 0.000 0.000 0.000", "Zn -1.828 1.055 0.747", "Zn 0.000 -2.110 0.747", "Zn 1.828 1.055 0.747", "Zn 0.000 0.000 -2.255", "Zn 0.000 0.000 3.214", "O 0.000 -1.917 -2.682", "O 1.660 0.958 -2.682", "O -1.660 0.958 -2.682", "O -1.660 0.958 2.704", "O 1.659 0.958 2.704", "O 0.000 -1.916 2.704", "O 1.670 2.865 0.020", "O 3.316 0.014 0.020", "O -1.646 -2.879 0.020", "O 1.646 -2.879 0.020", "O -3.316 0.014 0.020", "O -1.670 2.865 0.020"]}, "run_times": ["r²SCAN relaxation of the perfect crystal, in the DFT code (4 atoms): 13 s on 8 vCPUs (AMD EPYC).", "r²SCAN relaxation of a fault, with single points of it and of the perfect crystal, in the DFT code (18 atoms): 54 s on 16 vCPUs (AMD EPYC).", "a search of a guest's sites and forms on the learned potential PET-MAD (216 atoms): 145 s on 16 vCPUs (AMD EPYC).", "r²SCAN runs of the wide cell without a guest, in the DFT code, 2 runs (216 atoms): 34 to 176 s each on 16 vCPUs (AMD EPYC, Intel Xeon).", "r²SCAN relaxation and single point of a guest at one site, in the DFT code, 6 runs (216 atoms): 393 to 1,251 s each on 16 vCPUs (AMD EPYC, Intel Xeon).", "HSE06 single points on r²SCAN's structures, in the DFT code (216 atoms): 71 s on one H100.", "PBEsol search for the perfect crystal's volume, in the DFT code (4 atoms): 4 s on 8 vCPUs (AMD EPYC).", "PBEsol single points on r²SCAN's structures, in the DFT code, 3 runs (216 atoms): 232 to 281 s each on 16 vCPUs (AMD EPYC, AMD EPYC 9755, Intel Xeon 6975P-C)."]}